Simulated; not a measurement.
{"series": "Adsorption of C4F8 on rutile TiO₂(110)", "what_changes": "how the surface is ended", "about": "These values are gathered from the members' own records, and the series may have further members that aren't given here. A pair of members is compared in the methods that have both. The methods disagree on it if two put it in opposite orders, each by more than any stated margin, and it's otherwise too close to tell if one is within that margin. Signs are counted likewise. A percentage is null where the mean size is within the margin. Agreement between methods doesn't show that they're right.", "quantities": [{"quantity": "adsorption energy, in eV", "methods_and_checks": ["Plane-wave PAW DFT, with one adsorbate in a periodic slab's cell. A learned potential proposed the poses, r²SCAN+rVV10 relaxed the best, and the other functionals took its lowest structure, which they relaxed again on metals and left as it was elsewhere, so another form may be lower in them. Each value is for the lowest structure found in which the adsorbate stays whole, counted from the clean slab and the free adsorbate, and is negative for binding. A member that reacted in every start, or in effect in its lowest structure, is missing. Reactions weren't searched for and no barrier was calculated, so a member with no remark on a lower product may be only metastable too. Members can also differ in their cell, as each one's coverage shows, and unlike surfaces in their slab's thickness and in how fully they're ended."], "members": [{"member": "bare rutile TiO₂(110)", "note": "0.9 per nm²; F bonded to the surface's Ti at 2.50 Å; its class is unchecked against measurements", "r²SCAN+rVV10": -0.65, "rev-vdW-DF2": -0.44, "RPBE-D3": -0.27, "HSE06-D3": -0.53, "ωB97M-V": -0.65}, {"member": "chlorinated rutile TiO₂(110), with 2.6 terminal Cl and 2.6 bridging Cl per nm²", "note": "0.9 per nm²; F bonded to the surface's Ti at 2.47 Å; its class is unchecked against measurements", "r²SCAN+rVV10": -0.69, "rev-vdW-DF2": -0.46, "RPBE-D3": -0.23, "HSE06-D3": -0.53, "ωB97M-V": -0.72}, {"member": "fluorinated rutile TiO₂(110), with 5.2 terminal F and 5.2 bridging F per nm²", "note": "0.9 per nm²; no bond to the surface; counted from a metastable form of the clean slab; its class is unchecked against measurements", "r²SCAN+rVV10": -0.45, "rev-vdW-DF2": -0.27, "RPBE-D3": -0.2, "HSE06-D3": -0.33, "ωB97M-V": -0.43}], "agreement": {"margin": 0.05, "all methods": {"on_each_member's_sign": {"agree": 3, "disagree": 0}, "on_each_pair's_order": {"agree": 1, "disagree": 0, "too_close_to_tell": 2}}, "rev-vdW-DF2 against r²SCAN+rVV10": {"on_each_member's_sign": {"agree": 3, "disagree": 0}, "on_each_pair's_order": {"agree": 2, "disagree": 0, "too_close_to_tell": 1}, "mean_difference": 0.207, "mean_absolute_difference_as_percent_of_the_mean_size": 34.6, "mean_absolute_difference_in_changes_between_members_as_percent_of_their_mean_size": 20.8}, "RPBE-D3 against r²SCAN+rVV10": {"on_each_member's_sign": {"agree": 3, "disagree": 0}, "on_each_pair's_order": {"agree": 1, "disagree": 0, "too_close_to_tell": 2}, "mean_difference": 0.363, "mean_absolute_difference_as_percent_of_the_mean_size": 60.9, "mean_absolute_difference_in_changes_between_members_as_percent_of_their_mean_size": 87.5}, "HSE06-D3 against r²SCAN+rVV10": {"on_each_member's_sign": {"agree": 3, "disagree": 0}, "on_each_pair's_order": {"agree": 2, "disagree": 0, "too_close_to_tell": 1}, "mean_difference": 0.133, "mean_absolute_difference_as_percent_of_the_mean_size": 22.3, "mean_absolute_difference_in_changes_between_members_as_percent_of_their_mean_size": 16.7}, "ωB97M-V against r²SCAN+rVV10": {"on_each_member's_sign": {"agree": 3, "disagree": 0}, "on_each_pair's_order": {"agree": 2, "disagree": 0, "too_close_to_tell": 1}, "mean_difference": -0.00333, "mean_absolute_difference_as_percent_of_the_mean_size": 2.8, "mean_absolute_difference_in_changes_between_members_as_percent_of_their_mean_size": 20.8}}}]}